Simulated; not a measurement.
{"material": "Pm-3m Ni₃Ge(100) on P-3m1 Hf₂N₂S(01-11)", "family": "metals on semiconductors and insulators", "design": {"substrate": "Hf2N2S", "film": "Ni3Ge", "fit": 1}, "method": "One abrupt interface between two stoichiometric slabs in vacuum, at 0 K, with the film strained to the substrate. Indices are on the axes of each space group's standard setting. Each crystal was relaxed beforehand in r²SCAN+rVV10 in VASP. The learned potential PET-MAD ranked its faces and endings, and with D3 chose the arrangement, and but for magnetic metals and some other magnets set the film's thinning and inner displacements and each slab's far face, which DFT holds as they are. r²SCAN+rVV10 in our DFT code (PAW, 480 eV, dipole correction) relaxed up to 6 Å on each side of the interface, and the same atoms of each slab alone, for up to three pairs of endings. The values are those of the pair with the highest work of separation less the cost of its two cuts, which is the potential's less what the bare slabs gain in DFT. Band edges are those of the unstrained bulk crystals in HSE06, plus any spin–orbit shift from r²SCAN in VASP, lined up by the atoms' potentials in each slab's middle, and followed to the interface along any field there.", "check_against_measurements": {"summary": "The barriers were compared with published measurements on 249 pairs, whatever face was measured and with a pair's two barriers related by its measured gap, and were 0.45 eV off for electrons and 0.53 for holes (root mean square), with the largest misses on wide gaps. Their differences between two substrates under one metal beat predicting none, though for electrons only narrowly without the gaps of over 5 eV, but those between two metals on one substrate didn't: they were 0.44 eV off against 0.38, though 70% of those measured at 0.2 eV or more had the right sign. The works were compared with those of 62 pairs, mostly from liquid drops on ceramics or glass and then raised by 28% (the median by which the solid metals' calculated surface energies exceed their liquids' measured surface tensions), and were 0.76 J/m² too high on average, most of all on nitrides, SiC and diamond, and their differences were worse than predicting none (1.04 against 0.54 J/m²). The dipole is unchecked. Where two metals' barriers were calculated to differ by 0.65 eV or more, the measured difference was typically a third of that, so a ranking of metals is the calculation's, and may not hold in real contacts. The 25 electron barriers that were calculated at 0.6 eV or less, with 1.5 eV or more for holes, were 0.5 eV too low on average. About a fifth of the library was added after this comparison: most of its magnets, ordered alloys and semimetals, every crystal of over 24 atoms, and those with Pr, Nd or a noble gas. Eleven electron barriers with those metals, seven of them Cr's, were then 0.77 eV off, or 0.43 without Cr on BN, which was 2.2 eV too low. Three more were stopped unfinished.", "properties": {"electron barrier": {"bar": "missed, with an error in a change of substrate of 0.63 eV, against a bar of 0.40 and 1.31 for predicting no change", "least_change_taken_as_resolved": "0.65 eV"}, "hole barrier": {"bar": "missed, with an error in a change of substrate of 0.80 eV, against a bar of 0.40 and 1.71 for predicting no change", "least_change_taken_as_resolved": "0.8 eV"}}, "failed": {"a barrier's change between two metals on one substrate": "an error of 0.44 eV, against a bar of 0.40 and 0.38 for predicting no change", "work of separation": "an error in a change of 1.04 J/m², against a bar of 0.45 and 0.54 for predicting no change"}}, "known_limit": "Against measurements of liquid metals on crystals with a gap, this method's works of separation did worse than predicting no change. They are those of ideal, clean faces, and can be many times the measured ones, above all on diamond, SiC and nitrides.", "warnings": ["Nothing tests how far the two crystals would react in time, or whether this interface could be grown. Other faces, endings or oxygen contents can give very different values."], "substrate": {"formula": "Hf2N2S", "space_group": "P-3m1", "lattice_lengths_A": [3.571, 3.571, 6.394], "face": "(01-11)", "cells_in_the_ending": 1, "outer_planes_before_relaxing": "N, Hf₂S at 0.8 Å, N at 1.7 Å, N at 2.8 Å", "on_the_relaxed_bare_face": "each element's outermost atom lies at a depth of 0.0 Å for N, 0.6 Å for S and 0.7 Å for Hf", "hse06_gap_eV": 1.75, "r2scan_rvv10_gap_without_spin_orbit_coupling_eV": 1.18, "spin_orbit_coupling_included": true, "bare_ionisation_energy_eV": 5.6, "bare_electron_affinity_eV": 3.85}, "film": {"formula": "Ni3Ge", "space_group": "Pm-3m", "lattice_lengths_A": [3.523, 3.523, 3.523], "face": "(100)", "cells_in_the_ending": 1, "outer_planes_before_relaxing": "Ni₂, NiGe at 1.8 Å", "on_the_relaxed_bare_face": "each element's outermost atom lies at a depth of 0.0 Å for Ni and 1.6 Å for Ge", "note": "The lattice lengths are the unstrained crystal's, and the bare levels the strained film's.", "bare_work_function_eV": 5.03}, "fit": "4 cells of Ni₃Ge(100) on 2 of Hf₂N₂S(01-11), with [010] along [2-1-10], in 50.7 Å² and 144 atoms; the film is strained by +1.4% and +0.8% in the plane and −1.0% along its normal", "values": {"electron_barrier_eV": 0.44, "hole_barrier_eV": 1.31, "work_of_separation_J_per_m2": 2.72, "shortest_distance_across_A": 1.94, "interface_dipole_eV": 0.74}, "standard_errors": {}, "definitions": {"electron_barrier_eV": "The substrate's conduction edge less the Fermi level.", "hole_barrier_eV": "The Fermi level less the substrate's valence edge.", "work_of_separation_J_per_m2": "The energy to part the interface into two relaxed slabs, with the film still strained.", "shortest_distance_across_A": "The shortest distance between an atom of the substrate and one of the film.", "interface_dipole_eV": "How far joining raises the film's levels against the substrate's, from where a common vacuum level puts them."}, "search": ["the learned potential PET-MAD, with D3's dispersion, relaxed 32 placings of 2 pairs of endings, and has a work of separation of 2.94 J/m² for this one", "Hf₂N₂S ends, before relaxing and in one cell of its face, in N, Hf₂S at 0.8 Å, N at 1.7 Å, N at 2.8 Å", "Ni₃Ge ends, before relaxing and in one cell of its face, in Ni₂, NiGe at 1.8 Å"], "other_endings": ["in the same DFT with Ni₃Ge ending in NiGe, Ni₂ at 1.8 Å, which ranks 1.03 J/m² behind: electron barrier 0.32 eV, hole barrier 1.43 eV, dipole +0.28 eV and work of separation 1.70 J/m², with a bare work function of 4.45 eV for Ni₃Ge and Ni–N nearest across (its joined cell's furthest atom, of S, moved 0.33 Å)"], "bonding": "shortest distance across 1.94 Å (Ni–N, the film's atom first); contacts within 1.17 times their covalent radii and 0.7 Å of both atoms' shortest: Ni–N 7.9 per nm² at 1.94–1.98 Å, Ni–S 7.9 per nm² at 2.32–2.40 Å, Ni–Hf 11.8 per nm² at 2.59–2.87 Å", "structure": {"cell_A": [[3.571, 0.0, 0.0], [0.0, 14.205, 0.0], [0.0, 0.0, 48.0]], "symbols": "N Hf S Hf N N Hf S Hf N N Hf S Hf N N Hf S Hf N N Hf S Hf N N Hf S Hf N N Hf S Hf N N Hf S Hf N N Hf S Hf N N Hf S Hf N N Hf S Hf N N Hf S Hf N N Hf S Hf N N Hf S Hf N N Hf S Hf N N Hf S Hf N Ni Ge Ni Ni Ni Ge Ni Ni Ni Ge Ni Ni Ni Ge Ni Ni Ni Ge Ni Ni Ni Ge Ni Ni Ni Ge Ni Ni Ni Ge Ni Ni Ni Ge Ni Ni Ni Ge Ni Ni Ni Ge Ni Ni Ni Ge Ni Ni Ni Ge Ni Ni Ni Ge Ni Ni Ni Ge Ni Ni Ni Ge Ni Ni", "substrate_atoms": 80, "positions_from_the_learned_potential_A": [[3.56, 5.53, 6.66], [1.78, 4.67, 7.33], [0.0, 2.26, 7.28], [1.78, 0.23, 7.67], [1.78, 6.5, 8.41], [1.79, 4.0, 9.35], [0.0, 3.12, 10.07], [1.78, 1.0, 10.26], [1.79, 5.91, 10.39], [0.0, 5.05, 11.06], [3.57, 2.63, 12.17], [1.79, 1.78, 12.9], [1.79, 6.73, 13.01], [3.57, 4.58, 13.11], [1.79, 3.73, 13.85], [1.79, 1.28, 14.95], [0.0, 0.44, 15.69], [3.57, 5.39, 15.79], [1.79, 3.23, 15.9], [0.0, 2.38, 16.63], [1.79, 7.04, 17.74], [0.0, 6.19, 18.47], [1.79, 4.04, 18.58], [3.57, 1.89, 18.68], [1.79, 1.04, 19.41], [3.57, 5.69, 20.52], [1.79, 4.84, 21.26], [0.0, 2.69, 21.36], [1.79, 0.54, 21.46], [1.79, 6.79, 22.2], [1.79, 4.36, 23.31], [0.01, 3.5, 24.02], [1.8, 1.32, 24.17], [1.79, 6.3, 24.24], [0.0, 5.47, 24.99], [0.04, 2.97, 26.04], [1.83, 2.12, 26.81], [0.05, 0.06, 27.21], [0.04, 4.86, 27.01], [1.8, 4.02, 27.79], [1.78, 12.63, 6.66], [3.57, 11.77, 7.33], [1.79, 9.37, 7.28], [3.56, 7.33, 7.67], [3.56, 13.6, 8.41], [0.0, 11.1, 9.35], [1.79, 10.23, 10.07], [3.57, 8.1, 10.26], [0.0, 13.02, 10.39], [1.79, 12.16, 11.06], [1.79, 9.73, 12.17], [0.0, 8.88, 12.9], [0.0, 13.83, 13.01], [1.79, 11.68, 13.11], [0.0, 10.83, 13.85], [3.57, 8.39, 14.95], [1.79, 7.54, 15.69], [1.79, 12.49, 15.79], [3.57, 10.34, 15.9], [1.79, 9.49, 16.63], [3.57, 14.14, 17.74], [1.79, 13.29, 18.47], [3.57, 11.14, 18.58], [1.79, 8.99, 18.68], [0.0, 8.14, 19.41], [1.79, 12.8, 20.52], [0.0, 11.95, 21.26], [1.79, 9.8, 21.36], [3.57, 7.64, 21.46], [0.0, 13.9, 22.2], [3.56, 11.46, 23.31], [1.78, 10.6, 24.02], [3.55, 8.42, 24.17], [3.57, 13.4, 24.24], [1.78, 12.58, 24.99], [1.75, 10.08, 26.04], [3.53, 9.22, 26.81], [1.74, 7.16, 27.2], [1.75, 11.97, 27.01], [3.56, 11.12, 27.79], [0.9, 8.28, 41.34], [2.68, 10.05, 41.34], [2.68, 8.28, 39.65], [0.9, 10.05, 39.65], [0.9, 8.28, 37.91], [2.68, 10.05, 37.89], [2.68, 8.28, 36.17], [0.9, 10.05, 36.17], [0.9, 8.28, 34.43], [2.68, 10.05, 34.43], [2.66, 8.27, 32.7], [0.89, 10.05, 32.69], [0.85, 8.28, 30.94], [2.64, 9.97, 30.94], [2.62, 8.23, 29.13], [0.82, 10.04, 29.24], [0.9, 4.72, 41.34], [2.68, 6.5, 41.34], [2.68, 4.73, 39.65], [0.9, 6.5, 39.65], [0.9, 4.72, 37.91], [2.68, 6.5, 37.89], [2.68, 4.72, 36.17], [0.9, 6.5, 36.17], [0.9, 4.72, 34.43], [2.68, 6.5, 34.43], [2.66, 4.72, 32.7], [0.88, 6.51, 32.71], [0.84, 4.76, 31.03], [2.67, 6.51, 30.94], [2.65, 4.69, 29.4], [0.87, 6.47, 29.22], [0.9, 1.17, 41.34], [2.68, 2.95, 41.34], [2.68, 1.17, 39.65], [0.9, 2.95, 39.65], [0.9, 1.17, 37.91], [2.68, 2.95, 37.89], [2.68, 1.17, 36.17], [0.9, 2.95, 36.17], [0.9, 1.17, 34.43], [2.68, 2.95, 34.43], [2.7, 1.16, 32.7], [0.91, 2.95, 32.69], [0.95, 1.18, 30.94], [2.73, 2.87, 30.94], [2.74, 1.13, 29.13], [0.97, 2.94, 29.24], [0.9, 11.83, 41.34], [2.68, 13.6, 41.34], [2.68, 11.83, 39.65], [0.9, 13.6, 39.65], [0.9, 11.83, 37.91], [2.68, 13.6, 37.89], [2.68, 11.83, 36.17], [0.9, 13.6, 36.17], [0.9, 11.83, 34.43], [2.68, 13.6, 34.43], [2.71, 11.82, 32.7], [0.91, 13.62, 32.71], [0.96, 11.86, 31.03], [2.7, 13.61, 30.94], [2.72, 11.79, 29.4], [0.93, 13.57, 29.22]], "relaxed_positions_A": [[3.56, 5.53, 6.66], [1.78, 4.67, 7.33], [0.0, 2.26, 7.28], [1.78, 0.23, 7.67], [1.78, 6.5, 8.41], [1.79, 4.0, 9.35], [0.0, 3.12, 10.07], [1.78, 1.0, 10.26], [1.79, 5.91, 10.39], [0.0, 5.05, 11.06], [3.57, 2.63, 12.17], [1.79, 1.78, 12.9], [1.79, 6.73, 13.01], [3.57, 4.58, 13.11], [1.79, 3.73, 13.85], [1.79, 1.28, 14.95], [0.0, 0.44, 15.69], [3.57, 5.39, 15.79], [1.79, 3.23, 15.9], [0.0, 2.38, 16.63], [1.79, 7.04, 17.74], [0.0, 6.19, 18.47], [1.79, 4.04, 18.58], [3.57, 1.89, 18.68], [1.79, 1.04, 19.41], [3.57, 5.69, 20.52], [1.79, 4.84, 21.26], [0.0, 2.69, 21.36], [1.79, 0.54, 21.46], [1.79, 6.79, 22.2], [1.8, 4.35, 23.3], [0.01, 3.5, 24.03], [1.8, 1.32, 24.16], [1.8, 6.29, 24.24], [0.01, 5.47, 24.99], [0.04, 2.97, 26.05], [1.83, 2.12, 26.83], [0.04, 0.05, 27.21], [0.04, 4.86, 27.03], [1.8, 4.03, 27.82], [1.78, 12.63, 6.66], [3.57, 11.77, 7.33], [1.79, 9.37, 7.28], [3.56, 7.33, 7.67], [3.56, 13.6, 8.41], [0.0, 11.1, 9.35], [1.79, 10.23, 10.07], [3.57, 8.1, 10.26], [0.0, 13.02, 10.39], [1.79, 12.16, 11.06], [1.79, 9.73, 12.17], [0.0, 8.88, 12.9], [0.0, 13.83, 13.01], [1.79, 11.68, 13.11], [0.0, 10.83, 13.85], [3.57, 8.39, 14.95], [1.79, 7.54, 15.69], [1.79, 12.49, 15.79], [3.57, 10.34, 15.9], [1.79, 9.49, 16.63], [3.57, 14.14, 17.74], [1.79, 13.29, 18.47], [3.57, 11.14, 18.58], [1.79, 8.99, 18.68], [0.0, 8.14, 19.41], [1.79, 12.8, 20.52], [0.0, 11.95, 21.26], [1.79, 9.8, 21.36], [3.57, 7.64, 21.46], [0.0, 13.9, 22.2], [3.56, 11.45, 23.3], [1.77, 10.61, 24.03], [3.56, 8.43, 24.16], [3.56, 13.39, 24.24], [1.78, 12.57, 24.99], [1.75, 10.07, 26.05], [3.53, 9.22, 26.83], [1.75, 7.15, 27.21], [1.75, 11.96, 27.03], [3.56, 11.13, 27.82], [0.9, 8.32, 41.39], [2.68, 10.1, 41.38], [2.68, 8.32, 39.69], [0.89, 10.1, 39.69], [0.89, 8.32, 37.95], [2.68, 10.1, 37.93], [2.68, 8.32, 36.22], [0.9, 10.1, 36.22], [0.9, 8.32, 34.47], [2.68, 10.1, 34.47], [2.65, 8.32, 32.73], [0.88, 10.09, 32.72], [0.84, 8.31, 30.97], [2.63, 10.0, 30.95], [2.61, 8.24, 29.17], [0.82, 10.05, 29.25], [0.9, 4.77, 41.39], [2.68, 6.55, 41.38], [2.68, 4.77, 39.69], [0.89, 6.55, 39.69], [0.89, 4.77, 37.95], [2.68, 6.55, 37.93], [2.68, 4.77, 36.22], [0.9, 6.55, 36.22], [0.9, 4.77, 34.47], [2.68, 6.55, 34.47], [2.65, 4.76, 32.74], [0.88, 6.56, 32.74], [0.82, 4.79, 31.06], [2.65, 6.55, 30.97], [2.65, 4.72, 29.42], [0.86, 6.48, 29.25], [0.9, 1.22, 41.39], [2.68, 3.0, 41.38], [2.68, 1.22, 39.69], [0.89, 3.0, 39.69], [0.89, 1.22, 37.95], [2.68, 3.0, 37.93], [2.68, 1.22, 36.22], [0.9, 3.0, 36.22], [0.9, 1.22, 34.47], [2.68, 3.0, 34.47], [2.71, 1.21, 32.73], [0.91, 2.99, 32.72], [0.95, 1.21, 30.97], [2.73, 2.89, 30.95], [2.75, 1.14, 29.17], [0.98, 2.95, 29.25], [0.9, 11.87, 41.39], [2.68, 13.65, 41.38], [2.68, 11.87, 39.69], [0.89, 13.65, 39.69], [0.89, 11.87, 37.95], [2.68, 13.65, 37.93], [2.68, 11.87, 36.22], [0.9, 13.65, 36.22], [0.9, 11.87, 34.47], [2.68, 13.65, 34.47], [2.71, 11.87, 32.74], [0.91, 13.66, 32.74], [0.97, 11.89, 31.06], [2.71, 13.65, 30.97], [2.71, 11.82, 29.42], [0.93, 13.58, 29.25]], "largest_force_eV_per_A": 0.034}, "run_times": ["structure search with the learned potential PET-MAD and D3 (144 atoms): 310 s on 16 vCPUs (AMD EPYC).", "r²SCAN+rVV10 potentials and edges of a bulk crystal in our DFT code (5 atoms): 5 s on 16 vCPUs (AMD EPYC).", "HSE06 band edges of a bulk crystal in our DFT code (5 atoms): 7 s on 16 vCPUs (AMD EPYC).", "r²SCAN+rVV10 relaxation of a slab in our DFT code, 5 runs (64 to 144 atoms): 154 to 1,153 s each on 16 vCPUs (Intel Xeon).", "r²SCAN+rVV10 single point of a slab in our DFT code, 5 runs (64 to 144 atoms): 106 to 1,366 s each on 16 vCPUs (Intel Xeon)."]}